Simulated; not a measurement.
{"series": "Responses to fields and strains: ZnS with n Cd on cation sites, in a cell of 48 formula units, stress-free", "what_changes": "the number n", "about": "These values are gathered from the members' own records, and the series may have further members that aren't given here. A pair of members is compared in the methods that have both. The methods disagree on it if two put it in opposite orders, each by more than any stated margin, and it's otherwise too close to tell if one is within that margin. Signs are counted likewise. A percentage is null where the mean size is within the margin. Agreement between methods doesn't show that they're right.", "quantities": [{"quantity": "the wurtzite phase's static permittivity along c", "methods_and_checks": ["DFT, for one domain at 0 K, from structures that the learned potential PET-MAD proposed. Each functional has its own relaxations. This quantity wasn't checked against measurements in BeO or ZnS."], "members": [{"member": "n = 0 (Zn48S48)", "r²SCAN+rVV10": 8.63, "r²SCAN": 8.76, "PBEsol": 9.2, "LDA": 8.99, "HSE06": 8.61}, {"member": "n = 2 (Zn46Cd2S48)", "r²SCAN+rVV10": 8.68, "r²SCAN": 8.81, "PBEsol": 9.26, "LDA": 9.04, "HSE06": 8.66}, {"member": "n = 4 (Zn44Cd4S48)", "r²SCAN+rVV10": 8.73, "r²SCAN": 8.86, "PBEsol": 9.32, "LDA": 9.1, "HSE06": 8.7}, {"member": "n = 8 (Zn40Cd8S48)", "r²SCAN+rVV10": 8.82, "r²SCAN": 8.96, "PBEsol": 9.43, "LDA": 9.21, "HSE06": 8.78}, {"member": "n = 12 (Zn36Cd12S48)", "r²SCAN+rVV10": 8.91, "r²SCAN": 9.05, "PBEsol": 9.53, "LDA": 9.31, "HSE06": 8.85}, {"member": "n = 16 (Zn32Cd16S48)", "r²SCAN+rVV10": 8.97, "r²SCAN": 9.12, "PBEsol": 9.62, "LDA": 9.4, "HSE06": 8.91}, {"member": "n = 20 (Zn28Cd20S48)", "r²SCAN+rVV10": 9.03, "r²SCAN": 9.17, "PBEsol": 9.7, "LDA": 9.49, "HSE06": 8.96}, {"member": "n = 24 (Zn24Cd24S48)", "r²SCAN+rVV10": 9.09, "r²SCAN": 9.23, "PBEsol": 9.78, "LDA": 9.57, "HSE06": 9.01}], "agreement": {"margin": 0.05, "all methods": {"on_each_member's_sign": {"agree": 8, "disagree": 0}, "on_each_pair's_order": {"agree": 24, "disagree": 0, "too_close_to_tell": 4}}, "r²SCAN against r²SCAN+rVV10": {"on_each_member's_sign": {"agree": 8, "disagree": 0}, "on_each_pair's_order": {"agree": 25, "disagree": 0, "too_close_to_tell": 3}, "mean_difference": 0.137, "mean_absolute_difference_as_percent_of_the_mean_size": 1.6, "mean_absolute_difference_in_changes_between_members_as_percent_of_their_mean_size": 3.8}, "PBEsol against r²SCAN+rVV10": {"on_each_member's_sign": {"agree": 8, "disagree": 0}, "on_each_pair's_order": {"agree": 26, "disagree": 0, "too_close_to_tell": 2}, "mean_difference": 0.622, "mean_absolute_difference_as_percent_of_the_mean_size": 7.0, "mean_absolute_difference_in_changes_between_members_as_percent_of_their_mean_size": 25.6}, "LDA against r²SCAN+rVV10": {"on_each_member's_sign": {"agree": 8, "disagree": 0}, "on_each_pair's_order": {"agree": 26, "disagree": 0, "too_close_to_tell": 2}, "mean_difference": 0.406, "mean_absolute_difference_as_percent_of_the_mean_size": 4.6, "mean_absolute_difference_in_changes_between_members_as_percent_of_their_mean_size": 26.5}, "HSE06 against r²SCAN+rVV10": {"on_each_member's_sign": {"agree": 8, "disagree": 0}, "on_each_pair's_order": {"agree": 24, "disagree": 0, "too_close_to_tell": 4}, "mean_difference": -0.0475, "mean_absolute_difference_as_percent_of_the_mean_size": 0.5, "mean_absolute_difference_in_changes_between_members_as_percent_of_their_mean_size": 13.5}}}, {"quantity": "the wurtzite phase's e33, in C/m²", "methods_and_checks": ["DFT, for one domain at 0 K, from structures that the learned potential PET-MAD proposed. Each functional has its own relaxations. This quantity wasn't checked against measurements in BeO or ZnS."], "members": [{"member": "n = 0 (Zn48S48)", "r²SCAN+rVV10": 0.21, "r²SCAN": 0.16, "PBEsol": 0.17, "LDA": 0.19, "HSE06": 0.16}, {"member": "n = 2 (Zn46Cd2S48)", "r²SCAN+rVV10": 0.23, "r²SCAN": 0.18, "PBEsol": 0.18, "LDA": 0.21, "HSE06": 0.17}, {"member": "n = 4 (Zn44Cd4S48)", "r²SCAN+rVV10": 0.24, "r²SCAN": 0.19, "PBEsol": 0.2, "LDA": 0.22, "HSE06": 0.18}, {"member": "n = 8 (Zn40Cd8S48)", "r²SCAN+rVV10": 0.28, "r²SCAN": 0.23, "PBEsol": 0.23, "LDA": 0.25, "HSE06": 0.21}, {"member": "n = 12 (Zn36Cd12S48)", "r²SCAN+rVV10": 0.31, "r²SCAN": 0.26, "PBEsol": 0.25, "LDA": 0.28, "HSE06": 0.23}, {"member": "n = 16 (Zn32Cd16S48)", "r²SCAN+rVV10": 0.33, "r²SCAN": 0.28, "PBEsol": 0.27, "LDA": 0.3, "HSE06": 0.25}, {"member": "n = 20 (Zn28Cd20S48)", "r²SCAN+rVV10": 0.35, "r²SCAN": 0.3, "PBEsol": 0.29, "LDA": 0.32, "HSE06": 0.27}, {"member": "n = 24 (Zn24Cd24S48)", "r²SCAN+rVV10": 0.39, "r²SCAN": 0.33, "PBEsol": 0.32, "LDA": 0.34, "HSE06": 0.29}], "agreement": {"margin": 0.015, "all methods": {"on_each_member's_sign": {"agree": 8, "disagree": 0}, "on_each_pair's_order": {"agree": 26, "disagree": 0, "too_close_to_tell": 2}}, "r²SCAN against r²SCAN+rVV10": {"on_each_member's_sign": {"agree": 8, "disagree": 0}, "on_each_pair's_order": {"agree": 27, "disagree": 0, "too_close_to_tell": 1}, "mean_difference": -0.0512, "mean_absolute_difference_as_percent_of_the_mean_size": 17.5, "mean_absolute_difference_in_changes_between_members_as_percent_of_their_mean_size": 3.2}, "PBEsol against r²SCAN+rVV10": {"on_each_member's_sign": {"agree": 8, "disagree": 0}, "on_each_pair's_order": {"agree": 26, "disagree": 0, "too_close_to_tell": 2}, "mean_difference": -0.0537, "mean_absolute_difference_as_percent_of_the_mean_size": 18.4, "mean_absolute_difference_in_changes_between_members_as_percent_of_their_mean_size": 16.2}, "LDA against r²SCAN+rVV10": {"on_each_member's_sign": {"agree": 8, "disagree": 0}, "on_each_pair's_order": {"agree": 27, "disagree": 0, "too_close_to_tell": 1}, "mean_difference": -0.0287, "mean_absolute_difference_as_percent_of_the_mean_size": 9.8, "mean_absolute_difference_in_changes_between_members_as_percent_of_their_mean_size": 13.4}, "HSE06 against r²SCAN+rVV10": {"on_each_member's_sign": {"agree": 8, "disagree": 0}, "on_each_pair's_order": {"agree": 26, "disagree": 0, "too_close_to_tell": 2}, "mean_difference": -0.0725, "mean_absolute_difference_as_percent_of_the_mean_size": 24.8, "mean_absolute_difference_in_changes_between_members_as_percent_of_their_mean_size": 24.1}}}, {"quantity": "the wurtzite phase's d33 with its plane clamped, in pm/V", "methods_and_checks": ["DFT, for one domain at 0 K, from structures that the learned potential PET-MAD proposed. Each functional has its own relaxations. This quantity wasn't checked against measurements in BeO or ZnS."], "members": [{"member": "n = 0 (Zn48S48)", "r²SCAN+rVV10": 1.35, "r²SCAN": 1.06, "PBEsol": 1.13, "LDA": 1.17, "HSE06": 1.08}, {"member": "n = 2 (Zn46Cd2S48)", "r²SCAN+rVV10": 1.49, "r²SCAN": 1.2, "PBEsol": 1.25, "LDA": 1.29, "HSE06": 1.2}, {"member": "n = 4 (Zn44Cd4S48)", "r²SCAN+rVV10": 1.65, "r²SCAN": 1.35, "PBEsol": 1.38, "LDA": 1.41, "HSE06": 1.32}, {"member": "n = 8 (Zn40Cd8S48)", "r²SCAN+rVV10": 1.97, "r²SCAN": 1.64, "PBEsol": 1.65, "LDA": 1.66, "HSE06": 1.56}, {"member": "n = 12 (Zn36Cd12S48)", "r²SCAN+rVV10": 2.3, "r²SCAN": 1.95, "PBEsol": 1.92, "LDA": 1.92, "HSE06": 1.82}, {"member": "n = 16 (Zn32Cd16S48)", "r²SCAN+rVV10": 2.58, "r²SCAN": 2.22, "PBEsol": 2.15, "LDA": 2.14, "HSE06": 2.03}, {"member": "n = 20 (Zn28Cd20S48)", "r²SCAN+rVV10": 2.84, "r²SCAN": 2.49, "PBEsol": 2.39, "LDA": 2.37, "HSE06": 2.26}, {"member": "n = 24 (Zn24Cd24S48)", "note": "Its own record lists a doubt. The wurtzite phase's softest strain has a modulus of 20 GPa in r²SCAN+rVV10, 21 GPa in r²SCAN, 20 GPa in PBEsol, 22 GPa in LDA and 21 GPa in HSE06, so the constants d that involve it are uncertain.", "r²SCAN+rVV10": 3.26, "r²SCAN": 2.87, "PBEsol": 2.72, "LDA": 2.68, "HSE06": 2.57}], "agreement": {"margin": 0.05, "all methods": {"on_each_member's_sign": {"agree": 8, "disagree": 0}, "on_each_pair's_order": {"agree": 28, "disagree": 0}}, "r²SCAN against r²SCAN+rVV10": {"on_each_member's_sign": {"agree": 8, "disagree": 0}, "on_each_pair's_order": {"agree": 28, "disagree": 0}, "mean_difference": -0.332, "mean_absolute_difference_as_percent_of_the_mean_size": 15.3, "mean_absolute_difference_in_changes_between_members_as_percent_of_their_mean_size": 5.2}, "PBEsol against r²SCAN+rVV10": {"on_each_member's_sign": {"agree": 8, "disagree": 0}, "on_each_pair's_order": {"agree": 28, "disagree": 0}, "mean_difference": -0.356, "mean_absolute_difference_as_percent_of_the_mean_size": 16.3, "mean_absolute_difference_in_changes_between_members_as_percent_of_their_mean_size": 16.5}, "LDA against r²SCAN+rVV10": {"on_each_member's_sign": {"agree": 8, "disagree": 0}, "on_each_pair's_order": {"agree": 28, "disagree": 0}, "mean_difference": -0.35, "mean_absolute_difference_as_percent_of_the_mean_size": 16.1, "mean_absolute_difference_in_changes_between_members_as_percent_of_their_mean_size": 20.7}, "HSE06 against r²SCAN+rVV10": {"on_each_member's_sign": {"agree": 8, "disagree": 0}, "on_each_pair's_order": {"agree": 28, "disagree": 0}, "mean_difference": -0.45, "mean_absolute_difference_as_percent_of_the_mean_size": 20.6, "mean_absolute_difference_in_changes_between_members_as_percent_of_their_mean_size": 22.0}}}, {"quantity": "the wurtzite phase's thickness coupling kt², in %", "methods_and_checks": ["DFT, for one domain at 0 K, from structures that the learned potential PET-MAD proposed. Each functional has its own relaxations. This quantity wasn't checked against measurements in BeO or ZnS."], "members": [{"member": "n = 0 (Zn48S48)", "r²SCAN+rVV10": 0.4, "r²SCAN": 0.2, "PBEsol": 0.2, "LDA": 0.3, "HSE06": 0.2}, {"member": "n = 2 (Zn46Cd2S48)", "r²SCAN+rVV10": 0.4, "r²SCAN": 0.3, "PBEsol": 0.3, "LDA": 0.3, "HSE06": 0.3}, {"member": "n = 4 (Zn44Cd4S48)", "r²SCAN+rVV10": 0.5, "r²SCAN": 0.3, "PBEsol": 0.3, "LDA": 0.4, "HSE06": 0.3}, {"member": "n = 8 (Zn40Cd8S48)", "r²SCAN+rVV10": 0.7, "r²SCAN": 0.5, "PBEsol": 0.4, "LDA": 0.5, "HSE06": 0.4}, {"member": "n = 12 (Zn36Cd12S48)", "r²SCAN+rVV10": 0.9, "r²SCAN": 0.6, "PBEsol": 0.6, "LDA": 0.6, "HSE06": 0.5}, {"member": "n = 16 (Zn32Cd16S48)", "r²SCAN+rVV10": 1.1, "r²SCAN": 0.8, "PBEsol": 0.7, "LDA": 0.8, "HSE06": 0.6}, {"member": "n = 20 (Zn28Cd20S48)", "r²SCAN+rVV10": 1.2, "r²SCAN": 0.9, "PBEsol": 0.8, "LDA": 0.9, "HSE06": 0.8}, {"member": "n = 24 (Zn24Cd24S48)", "r²SCAN+rVV10": 1.5, "r²SCAN": 1.2, "PBEsol": 1.0, "LDA": 1.1, "HSE06": 0.9}], "agreement": {"margin": 0.15, "all methods": {"on_each_member's_sign": {"agree": 8, "disagree": 0}, "on_each_pair's_order": {"agree": 19, "disagree": 0, "too_close_to_tell": 9}}, "r²SCAN against r²SCAN+rVV10": {"on_each_member's_sign": {"agree": 8, "disagree": 0}, "on_each_pair's_order": {"agree": 23, "disagree": 0, "too_close_to_tell": 5}, "mean_difference": -0.238, "mean_absolute_difference_as_percent_of_the_mean_size": 28.4, "mean_absolute_difference_in_changes_between_members_as_percent_of_their_mean_size": 16.8}, "PBEsol against r²SCAN+rVV10": {"on_each_member's_sign": {"agree": 8, "disagree": 0}, "on_each_pair's_order": {"agree": 21, "disagree": 0, "too_close_to_tell": 7}, "mean_difference": -0.3, "mean_absolute_difference_as_percent_of_the_mean_size": 35.8, "mean_absolute_difference_in_changes_between_members_as_percent_of_their_mean_size": 32.1}, "LDA against r²SCAN+rVV10": {"on_each_member's_sign": {"agree": 8, "disagree": 0}, "on_each_pair's_order": {"agree": 22, "disagree": 0, "too_close_to_tell": 6}, "mean_difference": -0.225, "mean_absolute_difference_as_percent_of_the_mean_size": 26.9, "mean_absolute_difference_in_changes_between_members_as_percent_of_their_mean_size": 27.7}, "HSE06 against r²SCAN+rVV10": {"on_each_member's_sign": {"agree": 8, "disagree": 0}, "on_each_pair's_order": {"agree": 19, "disagree": 0, "too_close_to_tell": 9}, "mean_difference": -0.338, "mean_absolute_difference_as_percent_of_the_mean_size": 40.3, "mean_absolute_difference_in_changes_between_members_as_percent_of_their_mean_size": 41.6}}}, {"quantity": "the wurtzite phase's C33, in GPa", "methods_and_checks": ["DFT, for one domain at 0 K, from structures that the learned potential PET-MAD proposed. Each functional has its own relaxations. This quantity wasn't checked against measurements in BeO or ZnS."], "members": [{"member": "n = 0 (Zn48S48)", "r²SCAN+rVV10": 155.0, "r²SCAN": 152.0, "PBEsol": 150.0, "LDA": 164.0, "HSE06": 143.0}, {"member": "n = 2 (Zn46Cd2S48)", "r²SCAN+rVV10": 152.0, "r²SCAN": 148.0, "PBEsol": 147.0, "LDA": 161.0, "HSE06": 140.0}, {"member": "n = 4 (Zn44Cd4S48)", "r²SCAN+rVV10": 148.0, "r²SCAN": 144.0, "PBEsol": 143.0, "LDA": 157.0, "HSE06": 137.0}, {"member": "n = 8 (Zn40Cd8S48)", "r²SCAN+rVV10": 141.0, "r²SCAN": 138.0, "PBEsol": 137.0, "LDA": 150.0, "HSE06": 132.0}, {"member": "n = 12 (Zn36Cd12S48)", "r²SCAN+rVV10": 135.0, "r²SCAN": 132.0, "PBEsol": 132.0, "LDA": 144.0, "HSE06": 127.0}, {"member": "n = 16 (Zn32Cd16S48)", "r²SCAN+rVV10": 129.0, "r²SCAN": 126.0, "PBEsol": 127.0, "LDA": 139.0, "HSE06": 122.0}, {"member": "n = 20 (Zn28Cd20S48)", "r²SCAN+rVV10": 124.0, "r²SCAN": 122.0, "PBEsol": 122.0, "LDA": 134.0, "HSE06": 118.0}, {"member": "n = 24 (Zn24Cd24S48)", "r²SCAN+rVV10": 119.0, "r²SCAN": 116.0, "PBEsol": 117.0, "LDA": 128.0, "HSE06": 113.0}], "agreement": {"margin": 1.5, "all methods": {"on_each_member's_sign": {"agree": 8, "disagree": 0}, "on_each_pair's_order": {"agree": 28, "disagree": 0}}, "r²SCAN against r²SCAN+rVV10": {"on_each_member's_sign": {"agree": 8, "disagree": 0}, "on_each_pair's_order": {"agree": 28, "disagree": 0}, "mean_difference": -3.12, "mean_absolute_difference_as_percent_of_the_mean_size": 2.3, "mean_absolute_difference_in_changes_between_members_as_percent_of_their_mean_size": 4.2}, "PBEsol against r²SCAN+rVV10": {"on_each_member's_sign": {"agree": 8, "disagree": 0}, "on_each_pair's_order": {"agree": 28, "disagree": 0}, "mean_difference": -3.5, "mean_absolute_difference_as_percent_of_the_mean_size": 2.5, "mean_absolute_difference_in_changes_between_members_as_percent_of_their_mean_size": 10.1}, "LDA against r²SCAN+rVV10": {"on_each_member's_sign": {"agree": 8, "disagree": 0}, "on_each_pair's_order": {"agree": 28, "disagree": 0}, "mean_difference": 9.25, "mean_absolute_difference_as_percent_of_the_mean_size": 6.7, "mean_absolute_difference_in_changes_between_members_as_percent_of_their_mean_size": 2.6}, "HSE06 against r²SCAN+rVV10": {"on_each_member's_sign": {"agree": 8, "disagree": 0}, "on_each_pair's_order": {"agree": 28, "disagree": 0}, "mean_difference": -8.88, "mean_absolute_difference_as_percent_of_the_mean_size": 6.4, "mean_absolute_difference_in_changes_between_members_as_percent_of_their_mean_size": 18.7}}}]}